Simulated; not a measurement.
{"property": "local vibrational modes of a defect", "host": "silicon", "formula": "Si", "defect": "N on a site of Si paired with Se on a site of Si", "symbol": "N_Si–Se_Si", "charge": "+1", "space_group_of_the_host": "Fd-3m", "series": ["Local modes of N on a site of Si paired with another defect, in silicon", "Local modes of N_Si–Se_Si in silicon, by charge", "Local modes of N_Si–Se_Si(+1) across hosts"], "method": "Every value is calculated by DFT, and not measured, in the plane-wave PAW program VASP 6.6.1, and is in the meta-GGA r²SCAN unless it's under another method's name. The cell has 216 sites, on the lattice of r²SCAN in our DFT code, with one mean-value k-point, a cutoff of 500 eV and the PAW files N_GW_new, Se_GW and Si. Its charge has a uniform background, and its forces no correction for that. Each run began with a rough one in PBEsol, from neutral atoms, whose mismatch in charge can set off a BRMIX warning there. The form and spin that it starts from were the lowest at this charge in HSE06, in a search of many sites, shapes and spins in our DFT code, on an earlier build, in which this charge is stable for some Fermi levels. That leaves out states whose carrier spreads into the host's bands. Such a search misses a lower form in about 4% of cases. r²SCAN relaxed that start, and moved the light atom (N#1) by ±0.02 Å along three axes. The other force constants began as the perfect supercell's in r²SCAN, with guessed springs for new bonds. Those that a local mode needs were then calculated, by further moves along it, until at least 95% of it lay along calculated moves. That analysis is by our own code. To compare methods, r²SCAN, the screened hybrid HSE06 and the GGAs PBEsol and RPBE were each set to relax the defect in a cell of 64 sites with one k-point, and to move it there along the highest of those modes, up to three (only the highest of a degenerate set), allowing for a small change in their shape. All keep that one lattice. Each method's own would change its values. There is no dispersion term, spin–orbit coupling, temperature or zero-point expansion of the lattice.", "lab_check": "For modes of heavier atoms, r²SCAN passed a check against 45 measured lines in semiconductors, with none in an oxide. It found no mode for one. Its harmonic values of the rest were 2.0% off on average and 9% at worst, and its changes between defects in one host were 8% off, with the right sign in 269 of the 270 that were over 3%. HSE06 was about 2% off, and PBEsol and RPBE 3 to 4% too low. Over both H and heavier atoms, 45 isotope shifts were 4.6% off. Most of the measured lines were read in abstracts, reviews and tables, and no mode in a gap of the host's bands was among them.", "known_error": "In four defects in silicon, a 2×2×2 k-mesh changed the local modes in this cell by at most 1.3%. But it changed the two of H beside Pt by 6% and 25%, and H beside Ag didn't converge on it, so a defect with a deep level and a soft bond can be much further off. Harder PAW files at 950 eV changed 115 defects' modes by 0.5% on average and 7% at most. Moving every atom changed three defects' by at most 0.2%. A mode near a band's edge can count as local in one cell and not in another, and one can be missed if it's weakly localised, above all in a gap, or if it lies mostly on a displaced neighbour. Under 1,000 cm⁻¹ HSE06's values, which come from its forces, are now and then rough. ", "definitions": "A local mode here lies outside the perfect crystal's phonon bands (over 1% above their top, or in a gap and 2.5% clear of them), and has at least 30% of its kinetic energy on the light atoms and their neighbours. The defect's other atoms may have modes of their own, which are given apart, and only where they were calculated and lie over 2% above the bands. The point group is that of the atoms within about 3 Å of the defect, to 0.05 Å. Modes that it makes degenerate are given as one, at their mean, since the cell's shape and its k-points can split them, and can lower the point group too. Wavenumbers are harmonic unless they're called anharmonic, and are for each element's commonest isotope. Whether a mode shows in infrared absorption or Raman scattering isn't calculated. A light atom's force constants and own wavenumbers are with every other atom held, along its three principal axes, and aren't lines of a spectrum. Its quartiles are those of the wavenumbers among which its kinetic energy along that axis is shared once all atoms move. Inside the host's bands these are rough, since they rest mostly on the perfect crystal's force constants, and are no sharp lines. A small v is a vacancy.", "structure_in_r²SCAN": {"shape": "One N lies 0.68 Å from a 4-fold site of Si, with 3 Si at 1.83 to 1.84 Å. One Se lies on a 4-fold site of Si, with 3 Si at 2.42 Å. Those two atoms are 3.15 Å apart.", "point_group": "C3v", "atoms_Å": {"N#1": "0.000 0.000 0.000", "Si#2": "1.383 -0.851 -0.848", "Si#3": "-0.851 1.383 -0.848", "Si#4": "-0.850 -0.850 1.388", "Se#5": "1.816 1.815 1.820"}, "largest_force_left_eV/Å": 0.009}, "electrons_in_r²SCAN": {"net_spin_μB": 0, "least_gap_within_one_spin_at_the_k_point_eV": 0.97, "energies_of_other_net_spins_above_it_unrelaxed_with_64_sites_eV": {"2 μB": 1.14}}, "top_of_the_host's_phonon_bands_in_r²SCAN": "519 cm⁻¹, from the force constants of a perfect cell of 216 sites.", "local_modes": [{"r²SCAN_wavenumber_cm⁻¹": 676, "degeneracy": 2, "split_in_this_cell_into_cm⁻¹": [680, 673], "lies": "30% above the host's phonon bands", "shares_of_its_kinetic_energy": {"N#1": 0.79, "Si#2": 0.07, "Si#3": 0.07, "Si#4": 0.07}, "isotopes_in_r²SCAN": [{"change": "¹⁵N in place of ¹⁴N at N#1", "wavenumber_cm⁻¹": 658, "shift_cm⁻¹": -17.8}], "by_method_with_64_sites_cm⁻¹": {"r²SCAN": 679, "HSE06": 698, "PBEsol": 683, "RPBE": 665, "r²SCAN on a shifted 2×2×2 k-mesh": 669}, "methods'_range_as_%_of_their_mean": 4.8}], "light_atoms_in_r²SCAN": [{"atom": "N#1", "neighbours_Å": {"Si#2": 1.832, "Si#3": 1.833, "Si#4": 1.836}, "principal_axes": [{"axis": "0.71 -0.70 -0.01", "force_constant_eV/Å²": 19.5, "own_wavenumber_cm⁻¹": 616, "quartiles_cm⁻¹": [680, 680, 680]}, {"axis": "0.40 0.41 -0.82", "force_constant_eV/Å²": 19.1, "own_wavenumber_cm⁻¹": 609, "quartiles_cm⁻¹": [670, 670, 670]}, {"axis": "-0.58 -0.58 -0.57", "force_constant_eV/Å²": 6.38, "own_wavenumber_cm⁻¹": 352, "quartiles_cm⁻¹": [280, 360, 400]}]}], "bonds_by_method_with_64_sites_Å": {"mean from N#1 to Si#2, Si#3 and Si#4": {"r²SCAN": 1.84, "HSE06": 1.836, "PBEsol": 1.84, "RPBE": 1.85, "r²SCAN on a shifted 2×2×2 k-mesh": 1.838}}, "host_crystal": {"primitive_cell_Å": ["0.0000 2.7221 -2.7221", "-2.7221 -2.7221 0.0000", "0.0000 2.7221 2.7221"], "supercell_matrices": {"216 sites": [[-3, -6, -3], [-3, 0, 3], [-3, 0, -3]], "64 sites": [[-2, -4, -2], [-2, 0, 2], [-2, 0, -2]]}}, "run_times": ["r²SCAN relaxation, force constants and local modes, in VASP, in the main cell (216 atoms): 3,247 s on 32 vCPUs (AMD EPYC).", "r²SCAN relaxation and displacements, in VASP, in the small cell (64 atoms): 297 s on 16 vCPUs (AMD EPYC).", "HSE06 relaxation and displacements, in VASP, in the small cell (64 atoms): 329 s on 16 vCPUs (Intel Xeon).", "PBEsol relaxation and displacements, in VASP, in the small cell (64 atoms): 67 s on 16 vCPUs (AMD EPYC).", "RPBE relaxation and displacements, in VASP, in the small cell (64 atoms): 99 s on 16 vCPUs (AMD EPYC).", "r²SCAN relaxation and displacements, in VASP, in the small cell, on a 2×2×2 k-mesh (64 atoms): 614 s on 16 vCPUs (Intel Xeon).", "r²SCAN single point at another spin, in VASP, in the small cell (64 atoms): 70 s on 16 vCPUs (AMD EPYC)."]}